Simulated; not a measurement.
{"property": "segregation of a dopant, solute or vacancy to a planar fault", "host": "ZnO", "host_structure": "wurtzite", "fault": "I1 stacking fault on (0 0 0 1)", "guest": "I on a site of O, at a charge of +1", "series": ["Guests on sites of O at the I1 stacking fault on (0 0 0 1) in wurtzite ZnO"], "definition": "A segregation energy is that of the cell with the guest at a site, less that with it at the reference, 11.4 Å from the fault's middle. A negative one means that the fault binds the guest. The cell has a uniform background of opposite charge, and no free carriers. The record is for this charge alone, which needn't be the stable one. The fault is polar: in r²SCAN an electron's potential energy steps by −0.082 eV across it, as the height rises towards the cation face. So a positive guest lies 0.082 eV higher anywhere above the fault, until free carriers screen the step. Its energies are shifted to count from the crystal on the other side, with the repeated cell's own field taken out. Every method takes r²SCAN's step, so they agree more than they otherwise would.", "method": "r²SCAN, with plane waves and PAW, in a fixed periodic cell of 216 sites, in which the faults lie 23 Å apart and the guest 11.2 Å from its images. The learned potential PET-MAD, which knows no charge, relaxed 24 starts, with the guest or its neighbours pushed off each site. r²SCAN relaxed every atom, from each ideal site and from a form off it, shaken and without symmetry. The plane waves faded out smoothly about a cutoff of 540 eV, with Gaussian smearing of 0.01 eV, and energies are taken to zero width. The k-mesh was 2×2×1, shifted off Γ. The DFT code's search for lower electronic states ran on each final structure, and included magnetic ones. HSE06 and PBEsol repeated the main sites as single points on r²SCAN's structures, at 510 and 510 eV. The structures were scaled by 0.999 for PBEsol, which brings the pure host to that functional's own volume. There is no spin–orbit coupling, and no vibration or temperature. Neighbours are listed out to 2.40 Å, or to 1.22 times the nearest one's distance if that is more.", "known_errors": "No segregation energy has been checked against a measurement. Wider or longer cells moved ten guests' energies by 0.003 eV (3%) on average, and at most by 0.019. A search with about three times the starts, and harder shakes, changed one of 32 cases drawn at random by over 0.01 eV: an interstitial H, by 0.08. None of those guests had a lone pair.", "segregation_energy_on_the_site_nearest_the_fault's_middle_eV": {"r2SCAN": -0.01, "HSE06": -0.033, "PBEsol": 0.005}, "agreement": "A method is within 0.01 of zero, so the sign is unsure. They span 0.038, or 237% of their mean size.", "lowest_site_near_the_fault": {"height_ang": -1.62, "segregation_energy_eV": {"r2SCAN": -0.06, "HSE06": -0.065, "PBEsol": -0.046}}, "sites": [{"height_ang": 0.99, "segregation_energy_eV": {"r2SCAN": -0.01, "HSE06": -0.033, "PBEsol": 0.005}, "r2SCAN": {"without_the_guest": {"stacking": "cubic", "neighbours_ang": "3 Zn at 1.971, 1 Zn at 1.983", "bader_charge_e": -1.29}, "neighbours_ang": "3 Zn at 2.570, 1 Zn at 2.644", "move_off_the_site_ang": 0.15, "bader_charge_e": -0.4, "gap_on_a_mesh_that_misses_the_band_edges_eV": 1.77}}, {"height_ang": -1.62, "segregation_energy_eV": {"r2SCAN": -0.06, "HSE06": -0.065, "PBEsol": -0.046}, "r2SCAN": {"without_the_guest": {"stacking": "hexagonal", "neighbours_ang": "3 Zn at 1.971, 1 Zn at 1.978", "bader_charge_e": -1.29}, "neighbours_ang": "3 Zn at 2.568, 1 Zn at 2.646", "move_off_the_site_ang": 0.1, "bader_charge_e": -0.4, "gap_on_a_mesh_that_misses_the_band_edges_eV": 1.77}}, {"height_ang": 3.6, "segregation_energy_eV": {"r2SCAN": 0.161}, "r2SCAN": {"without_the_guest": {"stacking": "hexagonal", "neighbours_ang": "3 Zn at 1.971, 1 Zn at 1.978", "bader_charge_e": -1.29}, "neighbours_ang": "3 Zn at 2.573, 1 Zn at 2.592", "move_off_the_site_ang": 0.06, "bader_charge_e": -0.4, "gap_on_a_mesh_that_misses_the_band_edges_eV": 1.73}}, {"height_ang": -4.23, "segregation_energy_eV": {"r2SCAN": 0.003}, "r2SCAN": {"without_the_guest": {"stacking": "hexagonal", "neighbours_ang": "3 Zn at 1.971, 1 Zn at 1.978", "bader_charge_e": -1.29}, "neighbours_ang": "3 Zn at 2.571, 1 Zn at 2.641", "move_off_the_site_ang": 0.14, "bader_charge_e": -0.4, "gap_on_a_mesh_that_misses_the_band_edges_eV": 1.79}}, {"height_ang": -9.44, "segregation_energy_eV": {"r2SCAN": -0.001}, "r2SCAN": {"without_the_guest": {"stacking": "hexagonal", "neighbours_ang": "3 Zn at 1.971, 1 Zn at 1.978", "bader_charge_e": -1.29}, "neighbours_ang": "3 Zn at 2.572, 1 Zn at 2.641", "move_off_the_site_ang": 0.14, "bader_charge_e": -0.4, "gap_on_a_mesh_that_misses_the_band_edges_eV": 1.83}}, {"height_ang": 11.42, "role": "the reference", "stands_at_eV": 0.082, "r2SCAN": {"without_the_guest": {"stacking": "hexagonal", "neighbours_ang": "3 Zn at 1.971, 1 Zn at 1.978", "bader_charge_e": -1.29}, "neighbours_ang": "3 Zn at 2.572, 1 Zn at 2.641", "move_off_the_site_ang": 0.14, "bader_charge_e": -0.4, "gap_on_a_mesh_that_misses_the_band_edges_eV": 1.81}}], "clean_fault_r2SCAN": {"energy_mJ_per_m2": 34.0, "expansion_along_the_normal_ang": 0.012, "volume_for_each_site_ang3": 11.82}, "perfect_crystal_r2SCAN": {"space_group": "P6_3mc (186)", "unstrained_cell_to_which_the_indices_refer": {"a_ang": 3.236, "b_ang": 3.236, "c_ang": 5.212, "alpha": 90.0, "beta": 90.0, "gamma": 120.0}, "bulk_modulus_at_fixed_shape_and_sites_GPa": 150, "unstrained_gap_eV": 1.26}, "structures_r2SCAN": {"about": "The atoms are those nearest the guest, in Å from it, with z along the fault's normal.", "cell_ang": [[9.707, -5.604, 0.0], [0.0, 11.208, 0.0], [-1.618, 0.934, 23.465]], "at_a_height_of_0.99_ang": ["I 0.000 0.000 0.000", "Zn 0.000 -2.383 0.962", "Zn 2.064 1.191 0.962", "Zn -2.064 1.191 0.961", "Zn 0.000 0.000 -2.644", "O 1.692 -0.977 -2.608", "O -1.692 -0.977 -2.609", "O 0.000 1.954 -2.609", "O 1.675 2.896 0.136", "O 3.345 0.003 0.136", "O -1.670 -2.898 0.136", "O 1.670 -2.898 0.137", "O -3.346 0.002 0.136", "O -1.675 2.896 0.136", "Zn -0.001 0.000 3.357", "O -1.670 0.964 2.842", "O 0.000 -1.928 2.843", "O 1.669 0.964 2.843"], "at_the_reference": ["I 0.000 0.000 0.000", "Zn -2.064 1.191 0.967", "Zn 0.000 -2.383 0.969", "Zn 2.063 1.192 0.968", "Zn 0.000 0.000 -2.641", "O 0.000 -1.950 -2.628", "O 1.689 0.975 -2.628", "O -1.690 0.975 -2.629", "O 1.684 2.886 0.122", "O 3.342 0.016 0.122", "O -1.657 -2.902 0.122", "O 1.657 -2.902 0.122", "O -3.342 0.016 0.121", "O -1.685 2.887 0.122", "Zn -0.001 0.000 3.355", "O -1.669 0.964 2.841", "O 1.668 0.964 2.843", "O 0.000 -1.927 2.843"]}, "run_times": ["r²SCAN relaxation of the perfect crystal, in the DFT code (4 atoms): 13 s on 8 vCPUs (AMD EPYC).", "r²SCAN relaxation of a fault, with single points of it and of the perfect crystal, in the DFT code, 2 runs (18 to 38 atoms): 54 to 110 s each on 16 vCPUs (AMD EPYC).", "a search of a guest's sites and forms on the learned potential PET-MAD (216 atoms): 361 s on 16 vCPUs (AMD EPYC).", "r²SCAN runs of the wide cell without a guest, in the DFT code, 2 runs (216 atoms): 41 to 176 s each on 16 vCPUs (AMD EPYC, Intel Xeon).", "r²SCAN relaxation and single point of a guest at one site, in the DFT code, 12 runs (216 atoms): 340 to 1,762 s each on 16 vCPUs (AMD EPYC, Intel Xeon).", "HSE06 single points on r²SCAN's structures, in the DFT code (216 atoms): 78 s on one H100.", "PBEsol search for the perfect crystal's volume, in the DFT code (4 atoms): 4 s on 8 vCPUs (AMD EPYC).", "PBEsol single points on r²SCAN's structures, in the DFT code, 3 runs (216 atoms): 221 to 317 s each on 16 vCPUs (AMD EPYC 9755, Intel Xeon)."]}